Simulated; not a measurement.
{"formula": "HfCrSi", "space_group": "P4/nmm", "property": "Bader charges", "method": {"name": "r²SCAN, with Bader's analysis of the density", "program": "our DFT code", "known_error": "In our tests on over 100 crystals, our DFT code's and VASP's mean charges of an element differed by 0.01 e in the median, and by about 0.3 e at most, in perchlorates, where our DFT code's match a calculation with all the electrons."}, "notes": ["A Bader charge is not an oxidation state: in a salt it's usually smaller, and in an alloy it also counts how the atoms share the space.", "Our own script averages the atoms' charges, and gives any maximum of the density on a bond between two like atoms of a non-metal or metalloid to those atoms.", "Electrons between the atoms, as in an electride, count as an atom's unless the density has a maximum there.", "The values leave out spin–orbit coupling.", "The remaining notes are on the crystal's structure and ground state.", "r²SCAN can give a metal moments that are too large, or that the real one lacks, and can choose the wrong order.", "r²SCAN's large moments on Cr made several metals' volumes over 5% too large in our tests."], "values": {"mean_charges_e": {"Hf": 1.39, "Cr": 0.37, "Si": -1.75}, "mean_basin_volumes_Å3": {"Hf": 14.9, "Cr": 12.4, "Si": 20.8}}, "structure": {"origin_choice": 2, "cell": {"a": 3.709, "c": 6.986}, "sites": [["Hf", "2c", 0.25, 0.25, 0.3554], ["Cr", "2a", 0.75, 0.25, 0], ["Si", "2c", 0.25, 0.25, 0.7501]], "relaxed_in": "r²SCAN", "starting_structure": "a guess, made by putting other elements into another crystal's structure, and relaxing or resizing it with learned potentials"}, "ground_state": {"method": "r²SCAN", "program": "our DFT code", "energy_above_hull_meV_per_atom": 0, "magnetic_order": "antiferromagnetic"}, "run_times": {"this_property": ["Our DFT code, r²SCAN single point with Bader charges (12 atoms, 484 k-points, spin-polarised): 20 s on 16 vCPUs (Intel Xeon)."]}}